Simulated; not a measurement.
{"formula": "Rb2TiSeS2", "space_group": "Cmcm", "property": "effective masses", "method": {"name": "r²SCAN+rVV10 without spin–orbit coupling or phonons, as the bare bands' conductivity masses, averaged over each edge's carriers at 300 K", "program": "The DFT code and BoltzTraP2 26.3.1", "known_error": "In our tests against HSE06 with spin–orbit coupling, r²SCAN's mean masses were 8% off for the electrons of 12 semiconductors and 13% off for the holes of nine, which were mostly too light."}, "notes": ["A carrier's mass is the harmonic mean over directions.", "The distance to the next band is the least at one k-point, among the states within 0.1 eV of the edge.", "Coordinates of k are in the reciprocal axes of the conventional cell.", "The remaining notes are on the crystal's structure and ground state.", "The gap in r²SCAN+rVV10 is typically 20 to 30% too narrow, by our tests."], "caution": "The crystal's structure or ground state is in some doubt; see the notes after the results.", "values": {"electron_mass_mₑ": 1.1, "electron_masses_by_direction_mₑ": {"along c": 0.37, "along a": 15, "along b": 20}, "electron_density_of_states_mass_mₑ": 3.1, "effective_density_of_conduction_states_at_300_K_per_cm3": 1.4e+20, "conduction_bottom_at": "zone-boundary point k = (1, 0, 0)", "distance_to_the_next_conduction_band_eV": 0.66, "hole_mass_mₑ": 0.8, "hole_masses_by_direction_mₑ": {"along c": 0.38, "along b": 0.96, "along a": 16}, "hole_density_of_states_mass_mₑ": 1.5, "effective_density_of_valence_states_at_300_K_per_cm3": 4.5e+19, "valence_top_at": "zone-boundary point k = (1, 0, 0)", "distance_to_the_next_valence_band_eV": 0.09}, "structure": {"cell": {"a": 11.843, "b": 8.968, "c": 6.497}, "sites": [["Rb", "8g", 0.1584, 0.1719, 0.25], ["Ti", "4c", 0, 0.5772, 0.25], ["Se", "4c", 0, 0.8401, 0.25], ["S", "8e", 0.3639, 0, 0]], "relaxed_in": "r²SCAN+rVV10", "starting_structure": "a guess, made by putting other elements into another crystal's structure, and relaxing or resizing it with learned potentials"}, "ground_state": {"method": "r²SCAN+rVV10", "program": "dft", "energy_above_hull_meV_per_atom": 0, "magnetic_order": "none"}, "notes_on_the_results": {"notes": ["The remaining notes are on the crystal's structure and ground state.", "Learned potentials relaxed some other structures of this formula and put them higher, and DFT didn't calculate them, so one may still be lower."]}, "run_times": {"this_property": ["r²SCAN+rVV10 single point with band energies, 6 runs (12 atoms, 36 k-points): from 9 s (bands at 115 k-points) to 19 s (bands at 250 k-points) on 16 vCPUs, summing to 83 s.", "BoltzTraP2, band interpolation and Boltzmann transport (12 atoms, 5 bands, 630 irreducible k-points): 16 s on 4 vCPUs (AMD EPYC).", "Together these used 23 vCPU-minutes."]}}